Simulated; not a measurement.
{"series": "Reactions of InH2F in the gas: exchange at In–F", "what_changes": "the other molecule", "about": "These values are gathered from the members' own records, and the series may have further members that aren't given here. A pair of members is compared in the methods that have both. The methods disagree on it if two put it in opposite orders, each by more than any stated margin, and it's otherwise too close to tell if one is within that margin. Signs are counted likewise. A percentage is null where the mean size is within the margin. Agreement between methods doesn't show that they're right.", "quantities": [{"quantity": "the reaction's enthalpy at 298 K, in kJ/mol", "methods_and_checks": ["Single points in def2-TZVPD in PySCF, on ωB97X-D3(BJ) structures (or in a few cases ωB97X-V's) that the learned potential OrbMol-v2 proposed, with harmonic thermal terms. Each is one reaction of free molecules in the gas, which was listed by rule, and the pair may react faster in another way. Against measurements on small molecules, ωB97M-V missed three of our five marks. Its reaction enthalpies are off by 7 kJ/mol on average (8%) in 27 cases with no transition metal, which passed, and by 20 (24%) in 14 with one, which missed. Its 16 rates of abstraction are off threefold on average, which passed. Its 12 other rates are off twentyfold, and their changes between like cases by 106%, which missed. The worst are its only two of transition metals: Ti(NMe2)4 with NH3 is ten million times too slow, for no known reason, and Fe(CO)4 with H2, which changes spin, 20,000 times too fast. Its 20 activation energies are off by 7 kJ/mol (42%), which missed. In that order CCSD(T), which lacks that Ti case, is off by 6%, 16%, elevenfold, eightfold and 21%. Four more cases have no calculated rate. Nearly all the rates are of silanes and germanes, and none is of Mo, W, Ru, Rh or Ir, nor of an exchange between centres, a silylation, an addition to an oxo or a transfer of O."], "members": [{"member": "InH2F + AlH3 → InH3 + AlH2F", "ωB97M-V": -112.0, "PW6B95-D3(BJ)": -108.8, "PBE0-D3(BJ)": -108.9, "r²SCAN-D4": -108.4}, {"member": "InH2F + BH3 → InH3 + BH2F", "ωB97M-V": -73.8, "PW6B95-D3(BJ)": -74.2, "PBE0-D3(BJ)": -75.1, "r²SCAN-D4": -69.5}, {"member": "InH2F + H2 → InH3 + HF", "ωB97M-V": 64.7, "PW6B95-D3(BJ)": 69.2, "PBE0-D3(BJ)": 60.2, "r²SCAN-D4": 76.6}, {"member": "InH2F + SiH4 → InH3 + SiH3F", "note": "Its own record has doubts.", "ωB97M-V": -48.0, "PW6B95-D3(BJ)": -43.8, "PBE0-D3(BJ)": -43.5, "r²SCAN-D4": -41.2}], "agreement": {"margin": 4.0, "all methods": {"on_each_member's_sign": {"agree": 4, "disagree": 0}, "on_each_pair's_order": {"agree": 6, "disagree": 0}}, "PW6B95-D3(BJ) against ωB97M-V": {"on_each_member's_sign": {"agree": 4, "disagree": 0}, "on_each_pair's_order": {"agree": 6, "disagree": 0}, "mean_difference": 2.88, "mean_absolute_difference_as_percent_of_the_mean_size": 4.1, "mean_absolute_difference_in_changes_between_members_as_percent_of_their_mean_size": 2.8}, "PBE0-D3(BJ) against ωB97M-V": {"on_each_member's_sign": {"agree": 4, "disagree": 0}, "on_each_pair's_order": {"agree": 6, "disagree": 0}, "mean_difference": 0.45, "mean_absolute_difference_as_percent_of_the_mean_size": 4.5, "mean_absolute_difference_in_changes_between_members_as_percent_of_their_mean_size": 5.6}, "r²SCAN-D4 against ωB97M-V": {"on_each_member's_sign": {"agree": 4, "disagree": 0}, "on_each_pair's_order": {"agree": 6, "disagree": 0}, "mean_difference": 6.65, "mean_absolute_difference_as_percent_of_the_mean_size": 8.9, "mean_absolute_difference_in_changes_between_members_as_percent_of_their_mean_size": 4.9}}}, {"quantity": "the enthalpy of the fastest path's highest saddle over the free reactants at 298 K, in kJ/mol", "methods_and_checks": ["Single points in def2-TZVPD in PySCF, on ωB97X-D3(BJ) structures (or in a few cases ωB97X-V's) that the learned potential OrbMol-v2 proposed, with harmonic thermal terms. Each is one reaction of free molecules in the gas, which was listed by rule, and the pair may react faster in another way. Against measurements on small molecules, ωB97M-V missed three of our five marks. Its reaction enthalpies are off by 7 kJ/mol on average (8%) in 27 cases with no transition metal, which passed, and by 20 (24%) in 14 with one, which missed. Its 16 rates of abstraction are off threefold on average, which passed. Its 12 other rates are off twentyfold, and their changes between like cases by 106%, which missed. The worst are its only two of transition metals: Ti(NMe2)4 with NH3 is ten million times too slow, for no known reason, and Fe(CO)4 with H2, which changes spin, 20,000 times too fast. Its 20 activation energies are off by 7 kJ/mol (42%), which missed. In that order CCSD(T), which lacks that Ti case, is off by 6%, 16%, elevenfold, eightfold and 21%. Four more cases have no calculated rate. Nearly all the rates are of silanes and germanes, and none is of Mo, W, Ru, Rh or Ir, nor of an exchange between centres, a silylation, an addition to an oxo or a transfer of O."], "members": [{"member": "InH2F + H2 → InH3 + HF", "ωB97M-V": 76.4, "PW6B95-D3(BJ)": 78.5, "PBE0-D3(BJ)": 66.1, "r²SCAN-D4": 66.0}, {"member": "InH2F + SiH4 → InH3 + SiH3F", "note": "Its own record has doubts.", "ωB97M-V": 2.0, "PW6B95-D3(BJ)": -0.9, "PBE0-D3(BJ)": -1.2, "r²SCAN-D4": -4.6}], "agreement": {"margin": 4.0, "all methods": {"on_each_member's_sign": {"agree": 1, "disagree": 0, "too_close_to_tell": 1}, "on_each_pair's_order": {"agree": 1, "disagree": 0}}, "PW6B95-D3(BJ) against ωB97M-V": {"on_each_member's_sign": {"agree": 1, "disagree": 0, "too_close_to_tell": 1}, "on_each_pair's_order": {"agree": 1, "disagree": 0}, "mean_difference": -0.4, "mean_absolute_difference_as_percent_of_the_mean_size": 6.4, "mean_absolute_difference_in_changes_between_members_as_percent_of_their_mean_size": 6.7}, "PBE0-D3(BJ) against ωB97M-V": {"on_each_member's_sign": {"agree": 1, "disagree": 0, "too_close_to_tell": 1}, "on_each_pair's_order": {"agree": 1, "disagree": 0}, "mean_difference": -6.75, "mean_absolute_difference_as_percent_of_the_mean_size": 17.2, "mean_absolute_difference_in_changes_between_members_as_percent_of_their_mean_size": 9.5}, "r²SCAN-D4 against ωB97M-V": {"on_each_member's_sign": {"agree": 1, "disagree": 0, "too_close_to_tell": 1}, "on_each_pair's_order": {"agree": 1, "disagree": 0}, "mean_difference": -8.5, "mean_absolute_difference_as_percent_of_the_mean_size": 21.7, "mean_absolute_difference_in_changes_between_members_as_percent_of_their_mean_size": 5.1}}}]}